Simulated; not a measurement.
{"property": "the segregation of a surface solute to a step, and its effect on the step's energy", "crystal": "bcc Mo", "terrace": "(110)", "step": "the step along [1-11]", "guest": "Bi", "series": ["Solutes at the step along [1-11] on Mo(110), by the guest", "Bi as a solute at steps, by the surface and its step"], "method": "Plane-wave PAW DFT in VASP 6.6.1, in r²SCAN+rVV10, PBEsol and RPBE, with the datasets Mo_pv and Bi_d (made for PBE), a cutoff of 400 eV and 0.3 eV of first-order Methfessel–Paxton smearing, from which the energies are extrapolated to none. In rVV10, b is 11.95. PBEsol relaxed the atoms, keeping their symmetry, until no force passed 0.020 eV/Å, with rough real-space projectors and 8 k-points in the whole zone. Each method's energy is a single point on that structure, stretched to the method's own bulk lattice, on 18 k-points in PBEsol and as dense a mesh in the others. The runs have no spin. There is no spin–orbit, zero-point or thermal term. No reconstruction was tried, though some real faces and edges have one. The slab is a (5 4 -1) vicinal face of 69 atoms, about 5 layers thick with its lowest 33 atoms held, whose terraces are 11.5 Å wide. It has one guest in each 8.1 Å along the steps. All sites share that cell and k-mesh, and the single points have a dipole correction.", "definitions": "The guest took the place of one Mo atom in the top layer: in the terrace's middle, in the step's edge, or in its foot, which is the lower terrace's first bare row. It was also added against the step, where the next row would begin, and in each sort of hollow in the terrace's middle. Those slabs have one more Mo atom, which is counted at the bulk metal's energy, as if it came from a kink. Deeper sites, kinks and pairs of guests weren't tried, and any of them may lie lower. The binding is the lowest energy in the terrace's middle less the lowest at the step, so a positive one means that the guest gathers at steps. The ratio of occupancies is the Boltzmann factor of that alone, for dilute guests in equilibrium. The change in the step's energy is for moving one guest from the terraces to each 8.1 Å of step. Distances are PBEsol's, with the edge and the terrace's plane taken at the unrelaxed sites, and neighbours' coordinates are along the step, across it towards the lower terrace, and up from the terrace. A change in the work function is from the clean slab's, is converged only to about 0.04 eV, and is left out where a run's density hadn't settled enough for that.", "known_errors": "This method missed our check against 30 observations of whether a guest gathers at steps, which asked it to beat always guessing steps. The sign of r²SCAN+rVV10's binding was right in 27 of the 29 that it was run on, and PBEsol's and RPBE's in 28 of 30, exactly as many as by that guess. Every wrong sign was that of a binding within about 0.06 eV of zero, and r²SCAN+rVV10's for Fe in Pt compared unlike magnetic states. The test is weak: only two of the observed guests stay on terraces, several were seen as rows and not as single atoms, and it doesn't test the binding's size. Those counts are for our usual k-mesh. On a denser one, r²SCAN+rVV10's binding of S on Cu(100) goes from just under zero to 0.02 eV, which makes that sign wrong too. The cell's size is the largest numerical error that we found. In PBEsol tests of guests on Cu, Mo and Ru, terraces about 1.5 times as wide moved the binding by 0.01 to 0.12 eV, which is 5 to 40% of those over 0.1 eV. From five to seven layers, that of Cu in Mo ranged from 0.30 to 0.35 eV. From five to eight, that of In in Cu fell from 0.13 to 0.09 eV, though on a denser k-mesh only from 0.11 to 0.10. Denser meshes moved four guests' bindings by at most 0.02 eV (17%), but that of S on a thinner slab of Cu(100) from 0.03 to 0.06 eV. For 40 guests on Cu and Ag that we chose for their sensitivity to the mesh, one 1.4 times as dense each way as our usual one moved the bindings by a median of 0.03 eV and by at most 0.05 eV, and those over 0.1 eV by 4 to 30%. On Al, a mesh 1.7 times as dense each way as our usual one moved them by up to 0.05 eV, which took that of Ag from 0.25 to 0.20 eV (20%). Relaxing in each method moved those of In and O on Cu, which have no spin, by under 0.01 eV (5%). In r²SCAN+rVV10 it lowered that of Mo in Cu, whose moment differs between methods, by 0.03 eV (19%). Randomly moved starts found no lower site in four cases.", "binding_to_the_step_eV": {"r²SCAN+rVV10": 0.59, "PBEsol": 0.57, "RPBE": 0.48}, "agreement": "The methods agree on its sign, and their range is 21% of their mean.", "energies_relative_to_that_in_the_terrace_eV": {"in the edge": {"r²SCAN+rVV10": -0.62, "PBEsol": -0.56, "RPBE": -0.56}, "in the foot": {"r²SCAN+rVV10": 1.45, "PBEsol": 1.4, "RPBE": 1.29}, "added against the step": {"r²SCAN+rVV10": -0.63, "PBEsol": -0.57, "RPBE": -0.6}, "added on the terrace": {"r²SCAN+rVV10": -0.04, "PBEsol": 0.04, "RPBE": -0.13}}, "lowest_at_the_step": {"r²SCAN+rVV10": "added against the step, or in the edge, within 0.05 eV", "PBEsol": "added against the step, or in the edge, within 0.05 eV", "RPBE": "added against the step, or in the edge, within 0.05 eV"}, "check_of_the_k_mesh": "On the relaxations' mesh, which is about 1.5 times as coarse each way, PBEsol's binding changes by +46 meV (8%), and its energies relative to the terrace by up to 46 meV. The values' own mesh usually errs by much less.", "log10_of_the_ratio_of_the_best_step_site's_occupancy_to_the_best_terrace_site's": {"25 °C": {"r²SCAN+rVV10": 10.0, "PBEsol": 9.7, "RPBE": 8.0}, "200 °C": {"r²SCAN+rVV10": 6.3, "PBEsol": 6.1, "RPBE": 5.1}, "400 °C": {"r²SCAN+rVV10": 4.4, "PBEsol": 4.3, "RPBE": 3.6}}, "change_in_the_step's_energy_at_this_coverage_meV_per_ang": {"r²SCAN+rVV10": -72, "PBEsol": -71, "RPBE": -58}, "clean_step_energy_from_thicker_slabs_meV_per_ang": {"r²SCAN+rVV10": 179, "PBEsol": 168, "RPBE": 142}, "sites": [{"site": 1, "place": "in the terrace", "nearest_atoms": "6 Mo of the terrace at 2.89 to 3.25 Å and 2 Mo beneath the surface at 3.29 Å", "above_the_terrace's_plane_ang": 0.69, "energy_relative_to_that_in_the_terrace_eV": {"r²SCAN+rVV10": 0.0, "PBEsol": 0.0, "RPBE": 0.0}, "neighbours_from_the_guest_ang": ["Mo 2.78 0.05 -0.79", "Mo -2.79 -0.04 -0.79", "Mo -0.93 -2.63 -0.79", "Mo 1.02 2.59 -0.82", "Mo -1.76 2.50 -0.80", "Mo 1.84 -2.56 -0.77", "Mo -0.89 1.26 -2.90", "Mo 0.91 -1.28 -2.90", "Mo -1.79 -1.28 -2.90", "Mo 1.81 1.26 -2.91"]}, {"site": 2, "place": "in the edge", "nearest_atoms": "2 Mo of the edge at 2.82 to 2.88 Å, 2 Mo of the foot at 3.03 to 3.25 Å, 2 Mo of the terrace at 3.06 to 3.24 Å and 1 Mo beneath the surface at 3.09 Å", "beyond_the_edge_ang": 0.19, "above_the_edge_ang": 0.41, "energy_relative_to_that_in_the_terrace_eV": {"r²SCAN+rVV10": -0.62, "PBEsol": -0.56, "RPBE": -0.56}, "neighbours_from_the_guest_ang": ["Mo 2.74 -0.29 -0.60", "Mo -2.79 -0.33 -0.62", "Mo -1.06 1.12 -2.61", "Mo -1.07 -2.82 -0.54", "Mo 0.75 -1.46 -2.62", "Mo 1.67 -2.73 -0.51", "Mo 1.66 1.10 -2.57", "Mo -1.95 -1.46 -2.64"]}, {"site": 3, "place": "in the foot", "nearest_atoms": "2 Mo of the terrace at 2.79 to 2.85 Å, 2 Mo of the edge at 2.80 to 2.87 Å and 1 Mo of the foot at 3.07 Å", "beyond_the_edge_ang": 2.2, "above_the_edge_ang": -0.56, "energy_relative_to_that_in_the_terrace_eV": {"r²SCAN+rVV10": 1.45, "PBEsol": 1.4, "RPBE": 1.29}, "neighbours_from_the_guest_ang": ["Mo 1.29 1.74 -1.75", "Mo 1.31 -2.43 0.46", "Mo -1.53 1.65 -1.76", "Mo -1.57 -2.37 0.36", "Mo -2.46 -0.89 -1.61", "Mo 2.97 -0.88 -1.62"]}, {"site": 4, "place": "added against the step", "nearest_atoms": "2 Mo of the foot at 2.88 to 3.19 Å, 2 Mo of the terrace at 2.90 to 3.21 Å and 2 Mo of the edge at 2.93 to 3.21 Å", "beyond_the_edge_ang": 2.61, "above_the_edge_ang": 0.14, "energy_relative_to_that_in_the_terrace_eV": {"r²SCAN+rVV10": -0.63, "PBEsol": -0.57, "RPBE": -0.6}, "change_in_the_work_function_eV": {"PBEsol": -0.03}, "neighbours_from_the_guest_ang": ["Mo 0.89 -1.34 -2.40", "Mo -0.95 1.27 -2.43", "Mo -0.98 -2.75 -0.31", "Mo -1.85 -1.26 -2.27", "Mo 1.79 -2.65 -0.30", "Mo 1.78 1.22 -2.38"]}, {"site": 5, "place": "added on the terrace", "nearest_atoms": "4 Mo of the terrace at 2.77 to 3.12 Å", "above_the_terrace's_plane_ang": 2.16, "energy_relative_to_that_in_the_terrace_eV": {"r²SCAN+rVV10": -0.04, "PBEsol": 0.04, "RPBE": -0.13}, "neighbours_from_the_guest_ang": ["Mo -0.97 1.28 -2.26", "Mo 0.94 -1.39 -2.24", "Mo 1.78 1.22 -2.18", "Mo -1.79 -1.33 -2.19"]}], "clean_slab_in_PBEsol": {"work_function_eV": 4.45, "atom_of_the_terrace": {"neighbours_within_3.3_ang": 10, "filled_d_states'_centre_relative_to_the_Fermi_level_eV": -2.32}, "atom_of_the_foot": {"neighbours_within_3.3_ang": 12, "filled_d_states'_centre_relative_to_the_Fermi_level_eV": -2.53}, "atom_of_the_edge": {"neighbours_within_3.3_ang": 8, "filled_d_states'_centre_relative_to_the_Fermi_level_eV": -2.2}}, "bulk_lattices_ang": {"r²SCAN+rVV10": {"a": 3.149}, "PBEsol": {"a": 3.128}, "RPBE": {"a": 3.174}}, "doubts": ["Some of these results are doubtful; see the notes after them."], "notes_on_the_results": {"doubts": ["The guest that began in the foot moved by 1.7 Å, and so has largely left that site."]}, "run_times": ["r²SCAN+rVV10 fit of a bulk lattice, in VASP (1 atoms): 108 s on 16 vCPUs (AMD EPYC).", "PBEsol fit of a bulk lattice, in VASP (1 atoms): 34 s on 16 vCPUs (AMD EPYC).", "RPBE fit of a bulk lattice, in VASP (1 atoms): 27 s on 16 vCPUs (Intel Xeon).", "PBEsol relaxation of a slab, in VASP (23 atoms): 602 s on 16 vCPUs (AMD EPYC).", "PBEsol relaxation of a slab, in VASP, 5 runs (69 to 70 atoms): 1,086 to 3,781 s each on 32 vCPUs (AMD EPYC).", "PBEsol single point of a slab, in VASP, 7 runs (69 to 70 atoms): 595 to 1,593 s each on 32 vCPUs (AMD EPYC).", "r²SCAN+rVV10 single point of a slab, in VASP, 5 runs (69 to 70 atoms): 1,436 to 1,980 s each on 32 vCPUs (AMD EPYC, Intel Xeon).", "RPBE single point of a slab, in VASP, 5 runs (69 to 70 atoms): 996 to 1,985 s each on 32 vCPUs (AMD EPYC, Intel Xeon)."]}